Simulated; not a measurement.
{"material": "Im-3m W(110) on F-43m CdTe(110)", "family": "metals on semiconductors and insulators", "design": {"substrate": "CdTe", "film": "W", "fit": 1}, "method": "One abrupt interface between two stoichiometric slabs in vacuum, at 0 K, with the film strained to the substrate. Each crystal was relaxed beforehand in r²SCAN+rVV10 in VASP. The learned potential PET-MAD ranked its faces and endings, and with D3 chose the arrangement, and but for a ferromagnet set the film's thinning and inner displacements and each slab's far face, which DFT holds as they are. r²SCAN+rVV10 in our DFT code (PAW, 480 eV, dipole correction) relaxed up to 6 Å on each side of the interface, and the same atoms of each slab alone, for up to three pairs of endings. The values are those of the pair with the highest work of separation less what its two cuts cost in the potential. Band edges are those of the unstrained bulk crystals in HSE06, plus any spin–orbit shift from r²SCAN in VASP, lined up by the atoms' potentials in each slab's middle, and followed to the interface along any field there.", "check_against_measurements": {"summary": "The barriers were compared with published measurements on 249 pairs, whatever face was measured and with a pair's two barriers related by its measured gap, and were 0.45 eV off for electrons and 0.53 for holes (root mean square), with the largest misses on wide gaps. Their differences between two substrates under one metal beat predicting none, though for electrons only narrowly without the gaps of over 5 eV, but those between two metals on one substrate didn't: they were 0.44 eV off against 0.38, though 70% of those measured at 0.2 eV or more had the right sign. The works were compared with those of 62 pairs, mostly from liquid drops on ceramics or glass and then raised by 28% (the median by which the solid metals' calculated surface energies exceed their liquids' measured surface tensions), and were 0.76 J/m² too high on average, most of all on nitrides, SiC and diamond, and their differences were worse than predicting none (1.04 against 0.54 J/m²). The dipole is unchecked. Where two metals' barriers were calculated to differ by 0.65 eV or more, the measured difference was typically a third of that, so a ranking of metals is the calculation's, and may not hold in real contacts. The 25 electron barriers that were calculated at 0.6 eV or less, with 1.5 eV or more for holes, were 0.5 eV too low on average. About a fifth of the library was added after this comparison: most of its magnets, ordered alloys and semimetals, every crystal of over 24 atoms, and those with Pr, Nd or a noble gas. Eleven electron barriers with those metals, seven of them Cr's, were then 0.77 eV off, or 0.43 without Cr on BN, which was 2.2 eV too low. Three more were stopped unfinished.", "properties": {"electron barrier": {"bar": "missed, with an error in a change of substrate of 0.63 eV, against a bar of 0.40 and 1.31 for predicting no change", "least_change_taken_as_resolved": "0.65 eV"}, "hole barrier": {"bar": "missed, with an error in a change of substrate of 0.80 eV, against a bar of 0.40 and 1.71 for predicting no change", "least_change_taken_as_resolved": "0.8 eV"}}, "failed": {"a barrier's change between two metals on one substrate": "an error of 0.44 eV, against a bar of 0.40 and 0.38 for predicting no change", "work of separation": "an error in a change of 1.04 J/m², against a bar of 0.45 and 0.54 for predicting no change"}}, "warnings": ["Nothing tests whether the two crystals would react, or whether this interface could be grown. Other faces, endings or oxygen contents can give very different values."], "caution": "Some of these results are doubtful; see the notes after them.", "substrate": {"formula": "CdTe", "space_group": "F-43m", "lattice_lengths_A": [6.527, 6.527, 6.527], "face": "(110)", "cells_in_the_ending": 1, "outer_planes_before_relaxing": "CdTe, CdTe at 2.3 Å", "hse06_gap_eV": 1.29, "spin_orbit_coupling_included": true, "bare_ionisation_energy_eV": 5.45, "bare_electron_affinity_eV": 4.16}, "film": {"formula": "W", "space_group": "Im-3m", "lattice_lengths_A": [3.159, 3.159, 3.159], "face": "(110)", "cells_in_the_ending": 1, "outer_planes_before_relaxing": "W, W at 2.2 Å", "bare_work_function_eV": 4.84}, "fit": "4 cells of W(110) on 1 of CdTe(110), with [1-10] along [1-10], in 30.1 Å² and 44 atoms; the film is strained by +3.3% and +3.3% in the plane and −2.4% along its normal", "values": {"electron_barrier_eV": -0.25, "hole_barrier_eV": 1.54, "work_of_separation_J_per_m2": 1.89, "shortest_distance_across_A": 2.78, "interface_dipole_eV": 0.93}, "standard_errors": {"electron_barrier_eV": 0.25, "hole_barrier_eV": 0.25}, "definitions": {"electron_barrier_eV": "The substrate's conduction edge less the Fermi level.", "hole_barrier_eV": "The Fermi level less the substrate's valence edge.", "work_of_separation_J_per_m2": "The energy to part the interface into two relaxed slabs, with the film still strained.", "shortest_distance_across_A": "The shortest distance between an atom of the substrate and one of the film.", "interface_dipole_eV": "How far joining raises the film's levels against the substrate's, from where a common vacuum level puts them.", "standard_errors": "Rough allowances for tied endings, a field in a slab or charge in r²SCAN's bands. They aren't statistical, and leave out the method's own error."}, "search": ["the learned potential PET-MAD, with D3's dispersion, relaxed 32 placings, and has a work of separation of 1.92 J/m² for this one", "CdTe ends, before relaxing and in one cell of its face, in CdTe, CdTe at 2.3 Å"], "other_endings": [], "bonding": "shortest distance across 2.78 Å (W–Te, the film's atom first); contacts within 1.17 times their covalent radii and 0.7 Å of both atoms' shortest: W–Te 10.0 per nm² at 2.78–2.85 Å, W–Cd 10.0 per nm² at 2.80–2.95 Å", "structure": {"cell_A": [[4.615, 0.0, 0.0], [0.0, 6.527, 0.0], [0.0, 0.0, 48.0]], "symbols": "Cd Te Cd Te Cd Te Cd Te Cd Te Cd Te Cd Te Cd Te Cd Te Cd Te W W W W W W W W W W W W W W W W W W W W W W W W", "substrate_atoms": 20, "positions_from_the_learned_potential_A": [[2.3, 3.73, 7.69], [4.61, 5.04, 6.88], [4.61, 6.46, 9.3], [2.3, 1.58, 9.43], [2.31, 3.26, 11.69], [0.0, 4.9, 11.69], [0.0, 6.53, 14.0], [2.31, 1.63, 14.0], [2.31, 3.26, 16.31], [0.0, 4.9, 16.31], [0.0, 0.0, 18.61], [2.31, 1.63, 18.61], [2.31, 3.26, 20.92], [0.0, 4.9, 20.92], [0.0, 0.0, 23.23], [2.31, 1.63, 23.23], [2.4, 3.32, 25.41], [0.09, 4.97, 25.59], [3.53, 5.5, 28.08], [2.62, 2.18, 28.17], [3.07, 5.45, 41.12], [3.08, 3.82, 39.03], [3.08, 5.45, 36.85], [3.08, 3.82, 34.67], [3.09, 5.45, 32.51], [3.08, 3.82, 30.36], [0.77, 0.56, 41.12], [0.77, 5.45, 39.03], [0.77, 0.56, 36.85], [0.77, 5.45, 34.67], [0.77, 0.56, 32.47], [0.81, 5.45, 30.39], [3.07, 2.19, 41.12], [3.08, 0.56, 39.03], [3.08, 2.19, 36.85], [3.08, 0.56, 34.67], [3.07, 2.19, 32.49], [3.08, 0.54, 30.37], [0.77, 3.82, 41.12], [0.77, 2.19, 39.03], [0.77, 3.82, 36.85], [0.77, 2.19, 34.67], [0.77, 3.82, 32.47], [0.75, 2.2, 30.29]], "relaxed_positions_A": [[2.3, 3.73, 7.69], [4.61, 5.04, 6.88], [4.61, 6.46, 9.3], [2.3, 1.58, 9.43], [2.31, 3.26, 11.69], [0.0, 4.9, 11.69], [0.0, 6.53, 14.0], [2.31, 1.63, 14.0], [2.31, 3.26, 16.31], [0.0, 4.9, 16.31], [0.0, 0.0, 18.61], [2.31, 1.63, 18.61], [2.31, 3.26, 20.92], [0.0, 4.9, 20.92], [0.0, 0.0, 23.23], [2.31, 1.63, 23.23], [2.37, 3.31, 25.47], [0.06, 4.97, 25.58], [3.55, 5.51, 28.11], [2.66, 2.18, 28.14], [3.09, 5.45, 41.1], [3.1, 3.82, 39.02], [3.1, 5.45, 36.83], [3.1, 3.82, 34.65], [3.11, 5.46, 32.5], [3.1, 3.81, 30.35], [0.79, 0.56, 41.1], [0.79, 5.45, 39.02], [0.79, 0.56, 36.83], [0.8, 5.45, 34.66], [0.79, 0.56, 32.46], [0.81, 5.44, 30.38], [3.09, 2.19, 41.1], [3.1, 0.56, 39.02], [3.1, 2.19, 36.83], [3.1, 0.56, 34.65], [3.09, 2.19, 32.49], [3.1, 0.56, 30.37], [0.79, 3.82, 41.1], [0.79, 2.19, 39.02], [0.79, 3.82, 36.83], [0.79, 2.19, 34.65], [0.79, 3.82, 32.45], [0.78, 2.19, 30.29]], "largest_force_eV_per_A": 0.024}, "notes_on_the_results": {"known_limit": "Against measurements of liquid metals on crystals with a gap, this method's works of separation did worse than predicting no change. They are those of ideal, clean faces, and can be many times the measured ones, above all on diamond, SiC and nitrides. Our DFT code often warns that a k-mesh, which is shifted off Γ, lacks the crystal's symmetry. For 107 bulk crystals with that warning, the HSE06 gaps were within 0.1 eV of VASP's. Its effect on the slabs is untested. ", "warnings": ["The Fermi level has reached r²SCAN's own conduction band, whose carriers hold it back, so the barriers are less sure. The edges are read just behind the relaxed atoms.", "A negative barrier's size isn't reliable, since the edges were corrected after the charge had settled, and the k-mesh misses the band's extremum. It means that there is little or no barrier, and that the other is about the gap.", "The interface has rearranged, moving an atom of Cd in CdTe by 1.5 Å. The work includes that, and another search could end elsewhere."]}, "run_times": ["structure search with the learned potential PET-MAD and D3 (44 atoms): 89 s on 16 vCPUs (Intel Xeon).", "r²SCAN+rVV10 potentials and edges of a bulk crystal in our DFT code (2 atoms): 4 s on 16 vCPUs (AMD EPYC).", "HSE06 band edges of a bulk crystal in our DFT code (2 atoms): 9 s on 16 vCPUs (AMD EPYC).", "r²SCAN+rVV10 relaxation of a slab in our DFT code, 3 runs (20 to 44 atoms): 17 to 434 s each on 16 vCPUs (AMD EPYC).", "r²SCAN+rVV10 single point of a slab in our DFT code, 3 runs (20 to 44 atoms): 29 to 296 s each on 16 vCPUs (AMD EPYC, Intel Xeon)."]}